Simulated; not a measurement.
{"material": "P2₁3 CoSi(110) on R3c LiTaO₃(11-20)", "family": "metals on semiconductors and insulators", "design": {"substrate": "LiTaO3", "film": "CoSi", "fit": 1}, "method": "One abrupt interface between two stoichiometric slabs in vacuum, at 0 K, with the film strained to the substrate. Indices are on the axes of each space group's standard setting. Each crystal was relaxed beforehand in r²SCAN+rVV10 in VASP. The learned potential PET-MAD ranked its faces and endings, and with D3 chose the arrangement, and but for magnetic metals and some other magnets set the film's thinning and inner displacements and each slab's far face, which DFT holds as they are. r²SCAN+rVV10 in our DFT code (PAW, 480 eV, dipole correction) relaxed up to 6 Å on each side of the interface, and the same atoms of each slab alone, for up to three pairs of endings. The values are those of the pair with the highest work of separation less the cost of its two cuts, which is the potential's less what the bare slabs gain in DFT. Band edges are those of the unstrained bulk crystals in HSE06, plus any spin–orbit shift from r²SCAN in VASP, lined up by the atoms' potentials in each slab's middle, and followed to the interface along any field there.", "check_against_measurements": {"summary": "The barriers were compared with published measurements on 249 pairs, whatever face was measured and with a pair's two barriers related by its measured gap, and were 0.45 eV off for electrons and 0.53 for holes (root mean square), with the largest misses on wide gaps. Their differences between two substrates under one metal beat predicting none, though for electrons only narrowly without the gaps of over 5 eV, but those between two metals on one substrate didn't: they were 0.44 eV off against 0.38, though 70% of those measured at 0.2 eV or more had the right sign. The works were compared with those of 62 pairs, mostly from liquid drops on ceramics or glass and then raised by 28% (the median by which the solid metals' calculated surface energies exceed their liquids' measured surface tensions), and were 0.76 J/m² too high on average, most of all on nitrides, SiC and diamond, and their differences were worse than predicting none (1.04 against 0.54 J/m²). The dipole is unchecked. Where two metals' barriers were calculated to differ by 0.65 eV or more, the measured difference was typically a third of that, so a ranking of metals is the calculation's, and may not hold in real contacts. The 25 electron barriers that were calculated at 0.6 eV or less, with 1.5 eV or more for holes, were 0.5 eV too low on average. About a fifth of the library was added after this comparison: most of its magnets, ordered alloys and semimetals, every crystal of over 24 atoms, and those with Pr, Nd or a noble gas. Eleven electron barriers with those metals, seven of them Cr's, were then 0.77 eV off, or 0.43 without Cr on BN, which was 2.2 eV too low. Three more were stopped unfinished.", "properties": {"electron barrier": {"bar": "missed, with an error in a change of substrate of 0.63 eV, against a bar of 0.40 and 1.31 for predicting no change", "least_change_taken_as_resolved": "0.65 eV"}, "hole barrier": {"bar": "missed, with an error in a change of substrate of 0.80 eV, against a bar of 0.40 and 1.71 for predicting no change", "least_change_taken_as_resolved": "0.8 eV"}}, "failed": {"a barrier's change between two metals on one substrate": "an error of 0.44 eV, against a bar of 0.40 and 0.38 for predicting no change", "work of separation": "an error in a change of 1.04 J/m², against a bar of 0.45 and 0.54 for predicting no change"}}, "known_limit": "Against measurements of liquid metals on crystals with a gap, this method's works of separation did worse than predicting no change. They are those of ideal, clean faces, and can be many times the measured ones, above all on diamond, SiC and nitrides. Our DFT code often warns that a k-mesh, which is shifted off Γ, lacks the crystal's symmetry. For 107 bulk crystals with that warning, the HSE06 gaps were within 0.1 eV of VASP's. Its effect on the slabs is untested.", "warnings": ["Nothing tests how far the two crystals would react in time, or whether this interface could be grown. Other faces, endings or oxygen contents can give very different values."], "substrate": {"formula": "LiTaO3", "space_group": "R3c", "lattice_lengths_A": [5.113, 5.113, 13.757], "face": "(11-20)", "cells_in_the_ending": 1, "outer_planes_before_relaxing": "O₂, O at 0.3 Å, Li₂Ta₂ at 1.0 Å, O₂ at 1.8 Å", "on_the_relaxed_bare_face": "each element's outermost atom lies at a depth of 0.0 Å for O, 0.7 Å for Li and 0.9 Å for Ta", "hse06_gap_eV": 5.24, "r2scan_rvv10_gap_without_spin_orbit_coupling_eV": 4.32, "spin_orbit_coupling_included": true, "bare_ionisation_energy_eV": 8.36, "bare_electron_affinity_eV": 3.12}, "film": {"formula": "CoSi", "space_group": "P2_13", "lattice_lengths_A": [4.376, 4.376, 4.376], "face": "(110)", "cells_in_the_ending": 1, "outer_planes_before_relaxing": "Si, CoSi at 0.6 Å, Co₂ at 1.4 Å, CoSi at 2.1 Å", "on_the_relaxed_bare_face": "each element's outermost atom lies at a depth of 0.0 Å for Si and 0.6 Å for Co", "note": "The lattice lengths are the unstrained crystal's, and the bare levels the strained film's.", "bare_work_function_eV": 5.09}, "fit": "3 cells of CoSi(110) on 2 of LiTaO₃(11-20), with [1-11] along [2-201], in 81.2 Å² and 256 atoms; the film is strained by +4.8% and −4.6% in the plane and +0.2% along its normal", "values": {"electron_barrier_eV": 0.84, "hole_barrier_eV": 4.41, "work_of_separation_J_per_m2": 1.08, "shortest_distance_across_A": 1.67, "interface_dipole_eV": 1.13}, "standard_errors": {"work_of_separation_J_per_m2": 0.01, "electron_barrier_eV": 0.08, "hole_barrier_eV": 0.08, "interface_dipole_eV": 0.26, "shortest_distance_across_A": 0.02}, "definitions": {"electron_barrier_eV": "The substrate's conduction edge less the Fermi level.", "hole_barrier_eV": "The Fermi level less the substrate's valence edge.", "work_of_separation_J_per_m2": "The energy to part the interface into two relaxed slabs, with the film still strained.", "shortest_distance_across_A": "The shortest distance between an atom of the substrate and one of the film.", "interface_dipole_eV": "How far joining raises the film's levels against the substrate's, from where a common vacuum level puts them.", "standard_errors": "Rough allowances for tied endings, a field in a slab, charge in r²SCAN's bands or a semimetal's gap on the k-mesh. They aren't statistical, and leave out the method's own error."}, "search": ["the learned potential PET-MAD, with D3's dispersion, relaxed 32 placings of 2 pairs of endings, and has a work of separation of 1.33 J/m² for this one", "LiTaO₃ ends, before relaxing and in one cell of its face, in O₂, O at 0.3 Å, Li₂Ta₂ at 1.0 Å, O₂ at 1.8 Å", "CoSi ends, before relaxing and in one cell of its face, in Si, CoSi at 0.6 Å, Co₂ at 1.4 Å, CoSi at 2.1 Å", "CoSi is chiral, and the search may have laid it in either hand"], "other_endings": ["in the same DFT with LiTaO₃ ending in O, O at 0.7 Å, O at 1.0 Å, Li₂Ta₂ at 1.6 Å (the cut goes through a plane of O₃, and leaves it partly filled, with O), which ranks 0.00 J/m² behind: electron barrier 0.67 eV, hole barrier 4.57 eV, dipole +0.61 eV and work of separation 1.06 J/m², with a bare ionisation energy of 9.05 eV for LiTaO₃ and Si–O nearest across (its joined cell's furthest atom, of O, moved 1.36 Å; less sure, for a rearranged joined cell)", "another pair of endings ties with the first, in this ranking or in the potential's alone, so its values could have come first"], "bonding": "shortest distance across 1.67 Å (Si–O, the film's atom first); contacts within 1.17 times their covalent radii and 0.7 Å of both atoms' shortest: Si–O 4.9 per nm² at 1.67–1.80 Å, Co–O 1.2 per nm² at 2.09 Å, Co–Ta 1.2 per nm² at 2.51 Å, Si–Ta 3.7 per nm² at 2.67–2.91 Å, Co–Li 1.2 per nm² at 2.83 Å", "structure": {"cell_A": [[0.66, 7.446, 0.0], [-10.907, 0.0, 0.0], [0.0, 0.0, 46.08]], "symbols": "O O O Li Li Ta Ta O O O O O O Li Li Ta Ta O O O O O O Li Li Ta Ta O O O O O O Li Li Ta Ta O O O O O O Li Li Ta Ta O O O O O O Li Li Ta Ta O O O O O O Li Li Ta Ta O O O O O O Li Li Ta Ta O O O O O O Li Li Ta Ta O O O O O O Li Li Ta Ta O O O O O O Li Li Ta Ta O O O O O O Li Li Ta Ta O O O O O O Li Li Ta Ta O O O O O O Li Li Ta Ta O O O O O O Li Li Ta Ta O O O O O O Li Li Ta Ta O O O Si Co Si Co Co Co Si Si Si Co Si Co Co Co Si Si Si Co Si Co Co Co Si Si Si Co Si Co Co Co Si Si Si Co Si Co Co Co Si Si Si Co Si Co Co Co Si Si Si Co Si Co Co Co Si Si Si Co Si Co Co Co Si Si Si Co Si Co Co Co Si Si Si Co Si Co Co Co Si Si Si Co Si Co Co Co Si Si Si Co Si Co Co Co Si Si", "substrate_atoms": 160, "positions_from_the_learned_potential_A": [[-3.99, 1.0, 6.68], [-1.77, 5.32, 6.79], [0.12, 3.39, 6.92], [-2.83, 3.69, 7.39], [-2.16, 7.17, 7.37], [-0.21, 5.17, 7.7], [0.04, 1.57, 7.6], [-0.01, 7.13, 7.74], [-1.95, 2.04, 8.45], [-3.79, 4.83, 8.63], [-0.98, 4.71, 9.33], [-4.7, 1.89, 9.28], [-2.55, 7.15, 9.49], [-5.28, 0.11, 10.31], [-5.02, 3.65, 10.24], [-2.8, 1.63, 10.07], [-2.69, 5.36, 10.15], [-2.95, 3.41, 10.79], [-4.39, 5.75, 11.1], [-1.36, 1.02, 11.13], [-4.13, 1.06, 11.71], [-1.67, 5.69, 11.81], [-0.22, 3.43, 12.07], [-2.36, 3.74, 12.73], [-2.69, 0.02, 12.73], [0.13, 5.35, 12.73], [-0.2, 1.63, 12.73], [0.12, 7.15, 13.38], [-2.01, 1.98, 13.64], [-3.79, 4.75, 13.72], [-1.07, 4.75, 14.29], [-4.74, 1.98, 14.38], [-2.61, 7.15, 14.63], [-5.42, 0.02, 15.28], [-5.09, 3.74, 15.28], [-2.92, 1.63, 15.28], [-2.59, 5.35, 15.28], [-2.94, 3.43, 15.94], [-4.41, 5.71, 16.19], [-1.4, 1.03, 16.28], [-4.12, 1.03, 16.85], [-1.68, 5.71, 16.93], [-0.22, 3.43, 17.19], [-2.36, 3.74, 17.84], [-2.69, 0.02, 17.84], [0.13, 5.35, 17.84], [-0.2, 1.63, 17.84], [0.12, 7.15, 18.49], [-2.01, 1.98, 18.75], [-3.79, 4.75, 18.83], [-1.07, 4.75, 19.4], [-4.74, 1.98, 19.49], [-2.61, 7.15, 19.74], [-5.42, 0.02, 20.4], [-5.09, 3.74, 20.4], [-2.92, 1.63, 20.4], [-2.59, 5.35, 20.4], [-2.94, 3.43, 21.05], [-4.37, 5.72, 21.36], [-1.39, 1.0, 21.42], [-4.09, 1.03, 21.99], [-1.69, 5.7, 22.08], [-0.21, 3.41, 22.38], [-2.43, 3.74, 23.03], [-2.69, 0.02, 22.89], [0.03, 5.36, 22.96], [-0.21, 1.58, 22.9], [0.15, 7.14, 23.65], [-1.99, 1.98, 23.87], [-3.79, 4.76, 24.02], [-1.09, 4.78, 24.64], [-4.72, 1.94, 24.67], [-2.48, 7.12, 24.71], [-5.7, 0.12, 25.53], [-5.02, 3.8, 25.49], [-2.86, 1.5, 25.51], [-2.62, 5.47, 25.67], [-2.9, 3.41, 26.18], [-4.61, 5.7, 26.25], [-1.28, 1.37, 26.48], [-9.45, 1.0, 6.68], [-7.22, 5.32, 6.79], [-5.33, 3.39, 6.92], [-8.28, 3.69, 7.39], [-7.62, 7.17, 7.37], [-5.66, 5.17, 7.7], [-5.41, 1.57, 7.6], [-5.47, 7.13, 7.74], [-7.4, 2.04, 8.45], [-9.25, 4.83, 8.63], [-6.44, 4.71, 9.33], [-10.16, 1.89, 9.28], [-8.0, 7.15, 9.49], [-10.73, 0.11, 10.31], [-10.47, 3.65, 10.24], [-8.25, 1.63, 10.07], [-8.14, 5.36, 10.15], [-8.4, 3.41, 10.79], [-9.84, 5.75, 11.1], [-6.81, 1.02, 11.13], [-9.58, 1.06, 11.71], [-7.13, 5.69, 11.81], [-5.67, 3.43, 12.07], [-7.82, 3.74, 12.73], [-8.15, 0.02, 12.73], [-5.32, 5.35, 12.73], [-5.65, 1.63, 12.73], [-5.34, 7.15, 13.38], [-7.46, 1.98, 13.64], [-9.25, 4.75, 13.72], [-6.52, 4.75, 14.29], [-10.19, 1.98, 14.38], [-8.07, 7.15, 14.63], [-10.87, 0.02, 15.28], [-10.54, 3.74, 15.28], [-8.38, 1.63, 15.28], [-8.05, 5.35, 15.28], [-8.4, 3.43, 15.94], [-9.86, 5.71, 16.19], [-6.85, 1.03, 16.28], [-9.58, 1.03, 16.85], [-7.13, 5.71, 16.93], [-5.67, 3.43, 17.19], [-7.82, 3.74, 17.84], [-8.15, 0.02, 17.84], [-5.32, 5.35, 17.84], [-5.65, 1.63, 17.84], [-5.34, 7.15, 18.49], [-7.46, 1.98, 18.75], [-9.25, 4.75, 18.83], [-6.52, 4.75, 19.4], [-10.19, 1.98, 19.49], [-8.07, 7.15, 19.74], [-10.87, 0.02, 20.4], [-10.54, 3.74, 20.4], [-8.38, 1.63, 20.4], [-8.05, 5.35, 20.4], [-8.4, 3.43, 21.05], [-9.89, 5.7, 21.35], [-6.85, 1.06, 21.44], [-9.56, 1.02, 22.0], [-7.11, 5.68, 22.05], [-5.63, 3.43, 22.35], [-7.7, 3.75, 22.81], [-8.03, 0.02, 22.85], [-5.28, 5.35, 23.0], [-5.59, 1.62, 22.98], [-5.36, 7.17, 23.62], [-7.47, 2.04, 23.86], [-9.13, 4.78, 23.77], [-6.51, 4.73, 24.57], [-10.22, 1.92, 24.66], [-7.84, 7.21, 25.04], [-0.18, 0.06, 25.61], [-0.41, 3.1, 25.71], [-8.46, 1.69, 25.4], [-8.19, 5.3, 25.27], [-8.52, 3.55, 26.15], [-9.84, 5.8, 26.21], [-6.72, 1.65, 26.51], [-7.78, 5.13, 39.4], [-2.27, 1.88, 38.81], [-0.06, 2.61, 38.83], [-8.95, 1.82, 38.18], [-9.55, 4.34, 38.03], [-0.42, 0.81, 37.24], [-7.49, 3.5, 37.52], [-1.74, 2.62, 36.74], [-9.91, 2.62, 36.37], [-0.23, 4.38, 35.79], [-8.91, 5.08, 35.84], [-6.85, 4.36, 35.14], [-0.7, 1.86, 34.89], [-9.28, 3.31, 34.24], [-9.51, 1.07, 34.26], [0.3, 5.12, 33.69], [-7.88, 5.09, 33.29], [-2.26, 1.9, 32.72], [-0.03, 2.63, 32.71], [-8.91, 1.89, 32.06], [-9.58, 4.36, 31.83], [-0.43, 0.87, 31.16], [-7.47, 3.57, 31.18], [-1.74, 2.63, 30.52], [-9.97, 2.58, 30.13], [-0.21, 4.38, 29.64], [-8.86, 5.12, 29.48], [-6.79, 4.41, 28.95], [-0.81, 1.92, 28.57], [-9.28, 3.29, 28.03], [-9.51, 1.02, 28.09], [0.27, 5.24, 27.55], [-4.37, 2.64, 39.4], [-9.1, 6.84, 38.81], [-7.55, 0.13, 38.83], [-4.87, 6.79, 38.18], [-6.13, 1.85, 38.03], [-7.26, 5.77, 37.24], [-4.07, 1.02, 37.52], [-9.23, 0.14, 36.74], [-6.49, 0.14, 36.37], [-7.72, 1.9, 35.79], [-5.5, 2.6, 35.84], [-3.43, 1.88, 35.14], [-7.53, 6.83, 34.89], [-5.87, 0.83, 34.24], [-5.43, 6.03, 34.26], [-7.19, 2.63, 33.69], [-4.46, 2.6, 33.29], [-9.11, 6.86, 32.71], [-7.54, 0.15, 32.73], [-4.8, 6.86, 32.11], [-6.17, 1.87, 31.84], [-7.26, 5.78, 31.18], [-4.04, 1.08, 31.21], [-9.24, 0.13, 30.57], [-6.51, 0.09, 30.25], [-7.76, 1.87, 29.71], [-5.47, 2.65, 29.62], [-3.48, 1.86, 29.01], [-7.46, 6.85, 28.78], [-5.89, 0.72, 28.22], [-5.34, 5.9, 27.82], [-7.12, 2.67, 27.77], [-0.95, 0.16, 39.4], [-5.69, 4.36, 38.81], [-3.48, 5.09, 38.83], [-1.46, 4.31, 38.18], [-2.06, 6.82, 38.03], [-3.84, 3.29, 37.24], [0.0, 5.99, 37.52], [-5.16, 5.1, 36.74], [-2.42, 5.11, 36.37], [-3.65, 6.86, 35.79], [-2.08, 0.11, 35.84], [-10.26, 6.84, 35.14], [-4.12, 4.34, 34.89], [-1.79, 5.79, 34.24], [-2.01, 3.55, 34.26], [-3.77, 0.15, 33.69], [-1.05, 0.12, 33.29], [-5.7, 4.37, 32.74], [-3.44, 5.1, 32.73], [-1.38, 4.37, 32.08], [-2.07, 6.83, 31.85], [-3.81, 3.3, 31.22], [0.04, 6.05, 31.17], [-5.18, 5.13, 30.66], [-2.39, 5.08, 30.22], [-3.64, 6.87, 29.71], [-2.06, 0.16, 29.55], [-10.26, 6.86, 29.07], [-4.13, 4.39, 28.95], [-1.83, 5.71, 28.06], [-2.34, 3.52, 27.9], [-3.79, 0.12, 27.66]], "relaxed_positions_A": [[-3.99, 1.0, 6.68], [-1.77, 5.32, 6.79], [0.12, 3.39, 6.92], [-2.83, 3.69, 7.39], [-2.16, 7.17, 7.37], [-0.21, 5.17, 7.7], [0.04, 1.57, 7.6], [-0.01, 7.13, 7.74], [-1.95, 2.04, 8.45], [-3.79, 4.83, 8.63], [-0.98, 4.71, 9.33], [-4.7, 1.89, 9.28], [-2.55, 7.15, 9.49], [-5.28, 0.11, 10.31], [-5.02, 3.65, 10.24], [-2.8, 1.63, 10.07], [-2.69, 5.36, 10.15], [-2.95, 3.41, 10.79], [-4.39, 5.75, 11.1], [-1.36, 1.02, 11.13], [-4.13, 1.06, 11.71], [-1.67, 5.69, 11.81], [-0.22, 3.43, 12.07], [-2.36, 3.74, 12.73], [-2.69, 0.02, 12.73], [0.13, 5.35, 12.73], [-0.2, 1.63, 12.73], [0.12, 7.15, 13.38], [-2.01, 1.98, 13.64], [-3.79, 4.75, 13.72], [-1.07, 4.75, 14.29], [-4.74, 1.98, 14.38], [-2.61, 7.15, 14.63], [-5.42, 0.02, 15.28], [-5.09, 3.74, 15.28], [-2.92, 1.63, 15.28], [-2.59, 5.35, 15.28], [-2.94, 3.43, 15.94], [-4.41, 5.71, 16.19], [-1.4, 1.03, 16.28], [-4.12, 1.03, 16.85], [-1.68, 5.71, 16.93], [-0.22, 3.43, 17.19], [-2.36, 3.74, 17.84], [-2.69, 0.02, 17.84], [0.13, 5.35, 17.84], [-0.2, 1.63, 17.84], [0.12, 7.15, 18.49], [-2.01, 1.98, 18.75], [-3.79, 4.75, 18.83], [-1.07, 4.75, 19.4], [-4.74, 1.98, 19.49], [-2.61, 7.15, 19.74], [-5.42, 0.02, 20.4], [-5.09, 3.74, 20.4], [-2.92, 1.63, 20.4], [-2.59, 5.35, 20.4], [-2.94, 3.43, 21.05], [-4.37, 5.71, 21.34], [-1.38, 1.0, 21.37], [-4.11, 1.03, 21.95], [-1.67, 5.73, 22.04], [-0.2, 3.43, 22.32], [-2.42, 3.73, 23.07], [-2.7, 0.05, 22.87], [0.03, 5.36, 22.97], [-0.23, 1.61, 22.9], [0.19, 7.15, 23.61], [-1.99, 1.96, 23.8], [-3.79, 4.74, 24.01], [-1.06, 4.79, 24.58], [-4.71, 1.95, 24.65], [-2.45, 7.11, 24.66], [-5.69, 0.13, 25.55], [-5.0, 3.82, 25.49], [-2.84, 1.45, 25.52], [-2.6, 5.51, 25.72], [-2.79, 3.41, 26.18], [-4.56, 5.73, 26.26], [-1.22, 1.29, 26.33], [-9.45, 1.0, 6.68], [-7.22, 5.32, 6.79], [-5.33, 3.39, 6.92], [-8.28, 3.69, 7.39], [-7.62, 7.17, 7.37], [-5.66, 5.17, 7.7], [-5.41, 1.57, 7.6], [-5.47, 7.13, 7.74], [-7.4, 2.04, 8.45], [-9.25, 4.83, 8.63], [-6.44, 4.71, 9.33], [-10.16, 1.89, 9.28], [-8.0, 7.15, 9.49], [-10.73, 0.11, 10.31], [-10.47, 3.65, 10.24], [-8.25, 1.63, 10.07], [-8.14, 5.36, 10.15], [-8.4, 3.41, 10.79], [-9.84, 5.75, 11.1], [-6.81, 1.02, 11.13], [-9.58, 1.06, 11.71], [-7.13, 5.69, 11.81], [-5.67, 3.43, 12.07], [-7.82, 3.74, 12.73], [-8.15, 0.02, 12.73], [-5.32, 5.35, 12.73], [-5.65, 1.63, 12.73], [-5.34, 7.15, 13.38], [-7.46, 1.98, 13.64], [-9.25, 4.75, 13.72], [-6.52, 4.75, 14.29], [-10.19, 1.98, 14.38], [-8.07, 7.15, 14.63], [-10.87, 0.02, 15.28], [-10.54, 3.74, 15.28], [-8.38, 1.63, 15.28], [-8.05, 5.35, 15.28], [-8.4, 3.43, 15.94], [-9.86, 5.71, 16.19], [-6.85, 1.03, 16.28], [-9.58, 1.03, 16.85], [-7.13, 5.71, 16.93], [-5.67, 3.43, 17.19], [-7.82, 3.74, 17.84], [-8.15, 0.02, 17.84], [-5.32, 5.35, 17.84], [-5.65, 1.63, 17.84], [-5.34, 7.15, 18.49], [-7.46, 1.98, 18.75], [-9.25, 4.75, 18.83], [-6.52, 4.75, 19.4], [-10.19, 1.98, 19.49], [-8.07, 7.15, 19.74], [-10.87, 0.02, 20.4], [-10.54, 3.74, 20.4], [-8.38, 1.63, 20.4], [-8.05, 5.35, 20.4], [-8.4, 3.43, 21.05], [-9.88, 5.69, 21.32], [-6.85, 1.06, 21.41], [-9.57, 1.03, 21.96], [-7.1, 5.69, 22.03], [-5.64, 3.43, 22.34], [-7.7, 3.73, 22.83], [-8.06, 0.04, 22.9], [-5.26, 5.35, 23.01], [-5.6, 1.63, 23.0], [-5.34, 7.17, 23.62], [-7.45, 1.99, 23.86], [-9.12, 4.8, 23.74], [-6.5, 4.74, 24.56], [-10.2, 1.96, 24.61], [-7.88, 7.22, 24.99], [-0.1, 0.04, 25.55], [-0.46, 3.12, 25.66], [-8.47, 1.74, 25.44], [-8.18, 5.33, 25.25], [-8.58, 3.58, 26.09], [-9.81, 5.81, 26.24], [-6.7, 1.7, 26.48], [-7.68, 5.1, 39.49], [-2.17, 1.86, 38.9], [0.04, 2.59, 38.93], [-8.85, 1.8, 38.28], [-9.44, 4.31, 38.13], [-0.32, 0.78, 37.34], [-7.39, 3.48, 37.62], [-1.64, 2.6, 36.83], [-9.8, 2.6, 36.47], [-0.13, 4.36, 35.88], [-8.81, 5.05, 35.93], [-6.74, 4.34, 35.24], [-0.6, 1.84, 34.99], [-9.18, 3.29, 34.33], [-9.4, 1.05, 34.36], [0.41, 5.09, 33.78], [-7.77, 5.06, 33.38], [-2.16, 1.87, 32.8], [0.07, 2.6, 32.78], [-8.8, 1.87, 32.12], [-9.47, 4.34, 31.91], [-0.33, 0.84, 31.23], [-7.38, 3.54, 31.25], [-1.65, 2.61, 30.62], [-9.87, 2.57, 30.19], [-0.09, 4.39, 29.68], [-8.75, 5.12, 29.54], [-6.69, 4.4, 28.95], [-0.69, 1.96, 28.69], [-9.23, 3.29, 28.05], [-9.42, 1.01, 28.1], [0.31, 5.25, 27.6], [-4.26, 2.62, 39.49], [-9.0, 6.82, 38.9], [-7.45, 0.11, 38.93], [-4.77, 6.77, 38.28], [-6.03, 1.83, 38.13], [-7.15, 5.75, 37.34], [-3.97, 1.0, 37.62], [-9.13, 0.12, 36.83], [-6.39, 0.12, 36.47], [-7.62, 1.88, 35.88], [-5.4, 2.57, 35.93], [-3.33, 1.86, 35.24], [-7.43, 6.8, 34.99], [-5.77, 0.81, 34.33], [-5.33, 6.01, 34.36], [-7.08, 2.61, 33.78], [-4.36, 2.58, 33.38], [-9.01, 6.83, 32.79], [-7.44, 0.12, 32.8], [-4.69, 6.84, 32.19], [-6.07, 1.85, 31.92], [-7.16, 5.76, 31.24], [-3.94, 1.06, 31.28], [-9.16, 0.1, 30.64], [-6.42, 0.08, 30.33], [-7.66, 1.84, 29.75], [-5.37, 2.64, 29.69], [-3.38, 1.86, 29.06], [-7.35, 6.87, 28.83], [-5.8, 0.69, 28.32], [-5.21, 5.89, 27.88], [-7.05, 2.63, 27.83], [-0.85, 0.14, 39.49], [-5.58, 4.34, 38.9], [-3.38, 5.07, 38.93], [-1.35, 4.28, 38.28], [-1.95, 6.8, 38.13], [-3.74, 3.27, 37.34], [0.11, 5.96, 37.62], [-5.05, 5.08, 36.83], [-2.31, 5.08, 36.47], [-3.54, 6.84, 35.88], [-1.98, 0.09, 35.93], [-10.16, 6.82, 35.24], [-4.01, 4.32, 34.99], [-1.69, 5.77, 34.33], [-1.91, 3.53, 34.36], [-3.67, 0.13, 33.78], [-0.94, 0.1, 33.38], [-5.6, 4.35, 32.82], [-3.34, 5.09, 32.8], [-1.27, 4.35, 32.15], [-1.96, 6.82, 31.92], [-3.71, 3.28, 31.29], [0.15, 6.03, 31.24], [-5.08, 5.1, 30.73], [-2.27, 5.07, 30.27], [-3.52, 6.85, 29.76], [-1.95, 0.15, 29.59], [-10.16, 6.86, 29.12], [-4.01, 4.4, 29.02], [-1.78, 5.69, 28.09], [-2.26, 3.5, 27.9], [-3.7, 0.14, 27.67]], "largest_force_eV_per_A": 0.082}, "run_times": ["structure search with the learned potential PET-MAD and D3 (256 atoms): 922 s on 16 vCPUs (AMD EPYC).", "r²SCAN+rVV10 potentials and edges of a bulk crystal in our DFT code (10 atoms): 17 s on 16 vCPUs (Intel Xeon).", "HSE06 band edges of a bulk crystal in our DFT code (10 atoms): 10 s on 16 vCPUs (AMD EPYC).", "r²SCAN+rVV10 relaxation of a slab in our DFT code, 5 runs (96 to 256 atoms): 108 to 1,027 s each on 16 vCPUs (AMD EPYC, Intel Xeon).", "r²SCAN+rVV10 single point of a slab in our DFT code, 2 runs (256 atoms): 504 to 528 s each on 60 vCPUs (Intel Xeon).", "r²SCAN+rVV10 single point of a slab in our DFT code, 3 runs (96 to 160 atoms): 108 to 174 s each on 16 vCPUs (AMD EPYC, Intel Xeon)."]}